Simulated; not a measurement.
{"series": "W clusters on TiN(111), with a full layer of F in the places of the next N", "what_changes": "the number of atoms", "about": "These values are gathered from the members' own records, and the series may have further members that aren't given here. A pair of members is compared in the methods that have both. The methods disagree on it if two put it in opposite orders, each by more than any stated margin, and it's otherwise too close to tell if one is within that margin. Signs are counted likewise. A percentage is null where the mean size is within the margin. Agreement between methods doesn't show that they're right.", "quantities": [{"quantity": "heaped less flat, for the whole cluster (positive if flat is lower), in eV", "methods_and_checks": ["Slab DFT in our DFT code, on the lowest flat and heaped clusters that a search with learned potentials and DFT found. Each semilocal method relaxed those, and any hybrid's or VASP's values are single points. A positive binding is a gain. One that breaks or much stretches a bond of the slab counts as reacted, and is used only where no other was found, or where most clusters react. A cluster is heaped if an atom sits on top of others, or stands over 1.2 Å above one and clearly further from the slab, so an upright one counts. Any other is called flat, and can be tilted, puckered or even three-dimensional. Either may be a saddle. This method missed our own marks against measurements. In r²SCAN+rVV10, dimers' binding on metals had a median error of 47% (0.09 eV; always guessing the measured median gives 34%), too strong in 6 of 14, with the right sign in 10 of 11 changes over 0.1 eV. Lone atoms' binding, nearly all on metals, had a median error of 26% (0.53 eV; always guessing the measured median gives 15%), too strong in 21 of 26, with the right sign in 48 of 62 changes over 0.1 eV. Whether the flat cluster of six is the lower gave the observed wetting in 50 of 59 pairs, and wrongly said 'wets' in 9 and 'does not wet' in 0, while guessing that metals alone are wetted gets 50. No nitride, silica or passivated face was among these. The search can miss a form's lowest cluster, and the slab, its mesh or a sheet's cell can be too small. A search of twice the effort from another seed, on 25 random pairs whose surface mostly stays intact, ended over 0.1 eV lower for 8 of 129 structures and as much higher for 1 (by at most 1.2 eV, or 11% of that one's binding against free atoms). It found 6 forms that the first hadn't, and missed 3. With a denser mesh (and a metal one layer thicker) or a wider sheet, the binding per atom of 12 clusters of four against free atoms moved by at most 0.09 eV (2%). Heaped less flat moved by at most 0.11 eV (10% of its mean size), but for one case whose new search missed the lowest heap, by 2.0 eV."], "members": [{"member": "2 atoms", "note": "Its flat form's atoms differ in height by 0.9 Å, so that form isn't a level layer. A reacted structure lies 4.0 eV lower in r²SCAN+rVV10. Its own record lists doubts.", "r²SCAN+rVV10": 0.02, "PBEsol": -0.01}, {"member": "3 atoms", "note": "A reacted structure lies 6.0 eV lower in r²SCAN+rVV10. Its own record lists doubts.", "r²SCAN+rVV10": 0.13, "PBEsol": -0.12}, {"member": "5 atoms", "note": "A reacted structure lies 6.7 eV lower in r²SCAN+rVV10. Its own record lists doubts.", "r²SCAN+rVV10": -3.56, "PBEsol": -3.91}], "agreement": {"margin": 0.05, "PBEsol against r²SCAN+rVV10": {"on_each_member's_sign": {"agree": 1, "disagree": 1, "too_close_to_tell": 1}, "on_each_pair's_order": {"agree": 2, "disagree": 1}, "mean_difference": -0.21, "mean_absolute_difference_as_percent_of_the_mean_size": 17.0, "mean_absolute_difference_in_changes_between_members_as_percent_of_their_mean_size": 8.7}}}, {"quantity": "binding of the last atom, against a lone adatom, in eV", "methods_and_checks": ["Slab DFT in our DFT code, on the lowest flat and heaped clusters that a search with learned potentials and DFT found. Each semilocal method relaxed those, and any hybrid's or VASP's values are single points. A positive binding is a gain. One that breaks or much stretches a bond of the slab counts as reacted, and is used only where no other was found, or where most clusters react. A cluster is heaped if an atom sits on top of others, or stands over 1.2 Å above one and clearly further from the slab, so an upright one counts. Any other is called flat, and can be tilted, puckered or even three-dimensional. Either may be a saddle. This method missed our own marks against measurements. In r²SCAN+rVV10, dimers' binding on metals had a median error of 47% (0.09 eV; always guessing the measured median gives 34%), too strong in 6 of 14, with the right sign in 10 of 11 changes over 0.1 eV. Lone atoms' binding, nearly all on metals, had a median error of 26% (0.53 eV; always guessing the measured median gives 15%), too strong in 21 of 26, with the right sign in 48 of 62 changes over 0.1 eV. Whether the flat cluster of six is the lower gave the observed wetting in 50 of 59 pairs, and wrongly said 'wets' in 9 and 'does not wet' in 0, while guessing that metals alone are wetted gets 50. No nitride, silica or passivated face was among these. The search can miss a form's lowest cluster, and the slab, its mesh or a sheet's cell can be too small. A search of twice the effort from another seed, on 25 random pairs whose surface mostly stays intact, ended over 0.1 eV lower for 8 of 129 structures and as much higher for 1 (by at most 1.2 eV, or 11% of that one's binding against free atoms). It found 6 forms that the first hadn't, and missed 3. With a denser mesh (and a metal one layer thicker) or a wider sheet, the binding per atom of 12 clusters of four against free atoms moved by at most 0.09 eV (2%). Heaped less flat moved by at most 0.11 eV (10% of its mean size), but for one case whose new search missed the lowest heap, by 2.0 eV."], "members": [{"member": "2 atoms", "note": "Its flat form's atoms differ in height by 0.9 Å, so that form isn't a level layer. A reacted structure lies 4.0 eV lower in r²SCAN+rVV10. Its own record lists doubts.", "r²SCAN+rVV10": 3.85, "RPBE": 4.41, "PBEsol": 5.47}, {"member": "3 atoms", "note": "A reacted structure lies 6.0 eV lower in r²SCAN+rVV10. Its own record lists doubts.", "r²SCAN+rVV10": 4.76, "RPBE": 4.89, "PBEsol": 6.08}, {"member": "4 atoms", "note": "A reacted structure lies 7.3 eV lower in r²SCAN+rVV10. Its own record lists doubts.", "r²SCAN+rVV10": 5.31, "RPBE": 5.05, "PBEsol": 6.24}, {"member": "5 atoms", "note": "A reacted structure lies 6.7 eV lower in r²SCAN+rVV10. Its own record lists doubts.", "r²SCAN+rVV10": 6.01, "RPBE": 6.06, "PBEsol": 7.19}, {"member": "6 atoms", "note": "A reacted structure lies 6.3 eV lower in r²SCAN+rVV10. Its own record lists doubts.", "r²SCAN+rVV10": 6.1, "RPBE": 5.79}], "agreement": {"margin": 0.05, "all methods": {"on_each_member's_sign": {"agree": 5, "disagree": 0}, "on_each_pair's_order": {"agree": 9, "disagree": 1}}, "RPBE against r²SCAN+rVV10": {"on_each_member's_sign": {"agree": 5, "disagree": 0}, "on_each_pair's_order": {"agree": 9, "disagree": 1}, "mean_difference": 0.034, "mean_absolute_difference_as_percent_of_the_mean_size": 5.0, "mean_absolute_difference_in_changes_between_members_as_percent_of_their_mean_size": 37.0}, "PBEsol against r²SCAN+rVV10": {"on_each_member's_sign": {"agree": 4, "disagree": 0}, "on_each_pair's_order": {"agree": 6, "disagree": 0}, "mean_difference": 1.26, "mean_absolute_difference_as_percent_of_the_mean_size": 25.3, "mean_absolute_difference_in_changes_between_members_as_percent_of_their_mean_size": 31.4}}}, {"quantity": "energy per atom over the bulk metal, in eV", "methods_and_checks": ["Slab DFT in our DFT code, on the lowest flat and heaped clusters that a search with learned potentials and DFT found. Each semilocal method relaxed those, and any hybrid's or VASP's values are single points. A positive binding is a gain. One that breaks or much stretches a bond of the slab counts as reacted, and is used only where no other was found, or where most clusters react. A cluster is heaped if an atom sits on top of others, or stands over 1.2 Å above one and clearly further from the slab, so an upright one counts. Any other is called flat, and can be tilted, puckered or even three-dimensional. Either may be a saddle. This method missed our own marks against measurements. In r²SCAN+rVV10, dimers' binding on metals had a median error of 47% (0.09 eV; always guessing the measured median gives 34%), too strong in 6 of 14, with the right sign in 10 of 11 changes over 0.1 eV. Lone atoms' binding, nearly all on metals, had a median error of 26% (0.53 eV; always guessing the measured median gives 15%), too strong in 21 of 26, with the right sign in 48 of 62 changes over 0.1 eV. Whether the flat cluster of six is the lower gave the observed wetting in 50 of 59 pairs, and wrongly said 'wets' in 9 and 'does not wet' in 0, while guessing that metals alone are wetted gets 50. No nitride, silica or passivated face was among these. The search can miss a form's lowest cluster, and the slab, its mesh or a sheet's cell can be too small. A search of twice the effort from another seed, on 25 random pairs whose surface mostly stays intact, ended over 0.1 eV lower for 8 of 129 structures and as much higher for 1 (by at most 1.2 eV, or 11% of that one's binding against free atoms). It found 6 forms that the first hadn't, and missed 3. With a denser mesh (and a metal one layer thicker) or a wider sheet, the binding per atom of 12 clusters of four against free atoms moved by at most 0.09 eV (2%). Heaped less flat moved by at most 0.11 eV (10% of its mean size), but for one case whose new search missed the lowest heap, by 2.0 eV."], "members": [{"member": "2 atoms", "note": "Its flat form's atoms differ in height by 0.9 Å, so that form isn't a level layer. A reacted structure lies 4.0 eV lower in r²SCAN+rVV10. Its own record lists doubts.", "r²SCAN+rVV10": 6.2, "RPBE": 5.42, "PBEsol": 6.33}, {"member": "3 atoms", "note": "A reacted structure lies 6.0 eV lower in r²SCAN+rVV10. Its own record lists doubts.", "r²SCAN+rVV10": 5.26, "RPBE": 4.52, "PBEsol": 5.22}, {"member": "4 atoms", "note": "A reacted structure lies 7.3 eV lower in r²SCAN+rVV10. Its own record lists doubts.", "r²SCAN+rVV10": 4.65, "RPBE": 4.03, "PBEsol": 4.62}, {"member": "5 atoms", "note": "A reacted structure lies 6.7 eV lower in r²SCAN+rVV10. Its own record lists doubts.", "r²SCAN+rVV10": 4.14, "RPBE": 3.54, "PBEsol": 4.07}, {"member": "6 atoms", "note": "A reacted structure lies 6.3 eV lower in r²SCAN+rVV10. Its own record lists doubts.", "r²SCAN+rVV10": 3.79, "RPBE": 3.26}], "agreement": {"margin": 0.04, "all methods": {"on_each_member's_sign": {"agree": 5, "disagree": 0}, "on_each_pair's_order": {"agree": 10, "disagree": 0}}, "RPBE against r²SCAN+rVV10": {"on_each_member's_sign": {"agree": 5, "disagree": 0}, "on_each_pair's_order": {"agree": 10, "disagree": 0}, "mean_difference": -0.654, "mean_absolute_difference_as_percent_of_the_mean_size": 13.6, "mean_absolute_difference_in_changes_between_members_as_percent_of_their_mean_size": 10.8}, "PBEsol against r²SCAN+rVV10": {"on_each_member's_sign": {"agree": 4, "disagree": 0}, "on_each_pair's_order": {"agree": 6, "disagree": 0}, "mean_difference": -0.0025, "mean_absolute_difference_as_percent_of_the_mean_size": 1.3, "mean_absolute_difference_in_changes_between_members_as_percent_of_their_mean_size": 9.0}}}]}